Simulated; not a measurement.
{"material": "Fm-3m Rb₂PtCl₆(110) on Pmn2₁ Ag₃PS₄(100)", "family": "junctions of semiconductors and insulators", "design": {"substrate": "Ag3PS4", "film": "Rb2PtCl6", "fit": 1}, "method": "One abrupt interface between two stoichiometric slabs in vacuum, at 0 K, with the film strained to the substrate. Indices are on the axes of each space group's standard setting. Each crystal was relaxed beforehand in r²SCAN+rVV10 in VASP. The learned potential PET-MAD ranked its faces and endings, and with D3 chose the arrangement, and but for magnetic metals and some other magnets set the film's thinning and inner displacements and each slab's far face, which DFT holds as they are. r²SCAN+rVV10 in our DFT code (PAW, 480 eV, dipole correction) relaxed up to 6 Å on each side of the interface, and the same atoms of each slab alone, for up to three pairs of endings. The values are those of the pair with the highest work of separation less the cost of its two cuts, which is the potential's less what the bare slabs gain in DFT. Band edges are those of the unstrained bulk crystals in HSE06, plus any spin–orbit shift from r²SCAN in VASP, lined up by the atoms' potentials in each slab's middle, and followed to the interface along any field there.", "check_against_measurements": {"summary": "The valence offsets were compared with published measurements on 103 pairs, whatever face was measured, and the conduction offsets on 40, many of them derived from measured gaps. They were 0.91 and 0.93 eV off (root mean square). Half of the valence offsets were within 0.38 eV, but 19 missed by over 1 eV, and the worst by 3.9 eV. Sorted afterwards, those with a face that is said to be made neutral by a partly filled plane, or with a warning of a field, did no better than predicting no change, and those with a gap of over 6 eV were about 1.2 eV off. The work and the dipole are unchecked. About a fifth of the library was added after this comparison: most of its magnets, ordered alloys and semimetals, every crystal of over 24 atoms, and those with Pr, Nd or a noble gas.", "properties": {"valence offset": {"bar": "missed, with a mean error in a change of 0.92 eV, against a bar of 0.35 and 1.76 for predicting no change", "least_change_taken_as_resolved": "0.95 eV"}, "conduction offset": {"bar": "missed, with a mean error in a change of 0.70 eV, against a bar of 0.35 and 1.42 for predicting no change", "least_change_taken_as_resolved": "0.95 eV"}}}, "known_limit": "Our DFT code often warns that a k-mesh, which is shifted off Γ, lacks the crystal's symmetry. For 107 bulk crystals with that warning, the HSE06 gaps were within 0.1 eV of VASP's. Its effect on the slabs is untested.", "warnings": ["Nothing tests how far the two crystals would react in time, or whether this interface could be grown. Other faces, endings or oxygen contents can give very different values."], "caution": "Some of these results are doubtful; see the notes after them.", "substrate": {"formula": "Ag3PS4", "space_group": "Pmn2_1", "lattice_lengths_A": [7.557, 6.855, 6.489], "face": "(100)", "cells_in_the_ending": 1, "outer_planes_before_relaxing": "AgS, AgPS₂ at 1.7 Å", "on_the_relaxed_bare_face": "each element's outermost atom lies at a depth of 0.0 Å for S, 0.6 Å for Ag and 1.6 Å for P", "hse06_gap_eV": 2.3, "r2scan_rvv10_gap_without_spin_orbit_coupling_eV": 1.55, "spin_orbit_coupling_included": true, "bare_ionisation_energy_eV": 6.06, "bare_electron_affinity_eV": 3.76}, "film": {"formula": "Rb2PtCl6", "space_group": "Fm-3m", "lattice_lengths_A": [9.836, 9.836, 9.836], "face": "(110)", "cells_in_the_ending": 1, "outer_planes_before_relaxing": "Cl₂, Rb₂PtCl₂ at 1.6 Å (the cut goes through a plane of Cl₄, and leaves it partly filled, with Cl₂)", "on_the_relaxed_bare_face": "each element's outermost atom lies at a depth of 0.0 Å for Cl, 1.6 Å for Pt and 1.7 Å for Rb", "note": "The lattice lengths are the unstrained crystal's, and the bare levels the strained film's.", "hse06_gap_eV": 3.02, "r2scan_rvv10_gap_without_spin_orbit_coupling_eV": 2.03, "spin_orbit_coupling_included": true, "bare_ionisation_energy_eV": 7.95, "bare_electron_affinity_eV": 4.94}, "fit": "2 cells of Rb₂PtCl₆(110) on 3 of Ag₃PS₄(100), with [1-10] along [010], in 133.4 Å² and 252 atoms; the film is strained by −1.0% and −1.4% in the plane and +1.1% along its normal", "values": {"valence_offset_eV": -2.11, "conduction_offset_eV": -1.39, "work_of_separation_J_per_m2": 0.26, "shortest_distance_across_A": 2.65, "interface_dipole_eV": -0.21, "alignment": "staggered (type II), with the lower conduction edge in Rb₂PtCl₆ and the higher valence edge in Ag₃PS₄"}, "standard_errors": {"valence_offset_eV": 0.2, "conduction_offset_eV": 0.2, "interface_dipole_eV": 0.2}, "definitions": {"valence_offset_eV": "The film's valence edge less the substrate's.", "conduction_offset_eV": "The film's conduction edge less the substrate's.", "work_of_separation_J_per_m2": "The energy to part the interface into two relaxed slabs, with the film still strained.", "shortest_distance_across_A": "The shortest distance between an atom of the substrate and one of the film.", "interface_dipole_eV": "How far joining raises the film's levels against the substrate's, from where a common vacuum level puts them.", "standard_errors": "Rough allowances for tied endings, a field in a slab, charge in r²SCAN's bands or a semimetal's gap on the k-mesh. They aren't statistical, and leave out the method's own error."}, "search": ["the learned potential PET-MAD, with D3's dispersion, relaxed 32 placings, and has a work of separation of 0.31 J/m² for this one", "Ag₃PS₄ ends, before relaxing and in one cell of its face, in AgS, AgPS₂ at 1.7 Å", "Rb₂PtCl₆ ends, before relaxing and in one cell of its face, in Cl₂, Rb₂PtCl₂ at 1.6 Å (the cut goes through a plane of Cl₄, and leaves it partly filled, with Cl₂)"], "other_endings": [], "bonding": "shortest distance across 2.65 Å (Cl–Ag, the film's atom first); contacts within 1.17 times their covalent radii and 0.7 Å of both atoms' shortest: Cl–Ag 2.2 per nm² at 2.65–2.80 Å, Rb–S 2.2 per nm² at 3.34–3.51 Å", "structure": {"cell_A": [[0.0, 6.855, 0.0], [-19.466, 0.0, 0.0], [0.0, 0.0, 57.6]], "symbols": "Ag S Ag P S S S Ag Ag S Ag P S S S Ag Ag S Ag P S S S Ag Ag S Ag P S S S Ag Ag S Ag P S S S Ag Ag S Ag P S S S Ag Ag S Ag P S S S Ag Ag S Ag P S S S Ag Ag S Ag P S S S Ag Ag S Ag P S S S Ag Ag S Ag P S S S Ag Ag S Ag P S S S Ag Ag S Ag P S S S Ag Ag S Ag P S S S Ag Ag S Ag P S S S Ag Ag S Ag P S S S Ag Ag S Ag P S S S Ag Ag S Ag P S S S Ag Cl Cl Rb Rb Pt Cl Cl Cl Cl Cl Cl Rb Rb Pt Cl Cl Cl Cl Cl Cl Rb Rb Pt Cl Cl Cl Cl Cl Cl Rb Rb Pt Cl Cl Cl Cl Cl Cl Rb Rb Pt Cl Cl Cl Cl Cl Cl Rb Rb Pt Cl Cl Cl Cl Cl Cl Rb Rb Pt Cl Cl Cl Cl Cl Cl Rb Rb Pt Cl Cl Cl Cl Cl Cl Rb Rb Pt Cl Cl Cl Cl Cl Cl Rb Rb Pt Cl Cl Cl Cl Cl Cl Rb Rb Pt Cl Cl Cl Cl Cl Cl Rb Rb Pt Cl Cl Cl Cl", "substrate_atoms": 144, "positions_from_the_learned_potential_A": [[-10.34, 2.48, 7.17], [-10.67, 4.72, 6.56], [-6.69, 0.55, 8.86], [-9.74, 5.5, 8.18], [-10.59, 0.54, 8.44], [-7.72, 5.43, 7.89], [-10.29, 4.56, 9.96], [-9.43, 2.12, 10.02], [-12.84, 4.88, 10.13], [-6.99, 2.41, 10.45], [-9.75, 5.85, 12.1], [-12.81, 1.34, 12.1], [-7.19, 6.33, 12.1], [-10.77, 1.32, 12.1], [-6.96, 2.36, 13.78], [-12.64, 4.81, 13.79], [-9.4, 2.04, 14.19], [-10.2, 4.49, 14.2], [-6.51, 1.0, 15.88], [-9.57, 5.52, 15.88], [-10.43, 0.52, 15.88], [-7.53, 5.53, 15.88], [-10.2, 4.49, 17.55], [-9.4, 2.04, 17.57], [-12.64, 4.81, 17.97], [-6.96, 2.36, 17.98], [-9.75, 5.85, 19.66], [-12.81, 1.34, 19.66], [-7.19, 6.33, 19.66], [-10.77, 1.32, 19.66], [-6.96, 2.36, 21.33], [-12.64, 4.81, 21.34], [-9.4, 2.04, 21.75], [-10.2, 4.49, 21.76], [-6.45, 0.89, 23.38], [-9.58, 5.52, 23.45], [-10.37, 0.57, 23.51], [-7.55, 5.47, 23.43], [-10.31, 4.48, 25.1], [-9.53, 2.01, 25.51], [-12.8, 4.87, 25.75], [-6.98, 2.31, 25.41], [-10.0, 6.21, 26.87], [-12.96, 1.5, 27.4], [-7.34, 6.36, 27.01], [-10.92, 1.51, 27.61], [-7.36, 2.26, 28.73], [-12.23, 4.67, 28.73], [-3.85, 2.48, 7.17], [-4.18, 4.72, 6.56], [-0.2, 0.55, 8.86], [-3.25, 5.5, 8.18], [-4.1, 0.54, 8.44], [-1.23, 5.43, 7.89], [-3.8, 4.56, 9.96], [-2.94, 2.12, 10.02], [-6.35, 4.88, 10.13], [-0.5, 2.41, 10.45], [-3.27, 5.85, 12.1], [-6.32, 1.34, 12.1], [-0.7, 6.33, 12.1], [-4.28, 1.32, 12.1], [-0.47, 2.36, 13.78], [-6.15, 4.81, 13.79], [-2.91, 2.04, 14.19], [-3.71, 4.49, 14.2], [-0.02, 1.0, 15.88], [-3.08, 5.52, 15.88], [-3.94, 0.52, 15.88], [-1.04, 5.53, 15.88], [-3.71, 4.49, 17.55], [-2.91, 2.04, 17.57], [-6.15, 4.81, 17.97], [-0.47, 2.36, 17.98], [-3.27, 5.85, 19.66], [-6.32, 1.34, 19.66], [-0.7, 6.33, 19.66], [-4.28, 1.32, 19.66], [-0.47, 2.36, 21.33], [-6.15, 4.81, 21.34], [-2.91, 2.04, 21.75], [-3.71, 4.49, 21.76], [-19.34, 0.83, 23.29], [-3.07, 5.51, 23.43], [-3.88, 0.55, 23.48], [-1.03, 5.46, 23.42], [-3.75, 4.45, 25.07], [-3.04, 2.03, 25.45], [-6.18, 4.73, 25.57], [-0.5, 2.25, 25.28], [-3.36, 6.28, 26.67], [-6.44, 1.38, 27.2], [-0.82, 6.28, 27.01], [-4.42, 1.41, 27.56], [-1.3, 2.29, 28.46], [-6.94, 4.63, 28.59], [-16.83, 2.48, 7.17], [-17.16, 4.72, 6.56], [-13.18, 0.55, 8.86], [-16.23, 5.5, 8.18], [-17.08, 0.54, 8.44], [-14.21, 5.43, 7.89], [-16.78, 4.56, 9.96], [-15.92, 2.12, 10.02], [-19.33, 4.88, 10.13], [-13.48, 2.41, 10.45], [-16.24, 5.85, 12.1], [-19.3, 1.34, 12.1], [-13.68, 6.33, 12.1], [-17.26, 1.32, 12.1], [-13.45, 2.36, 13.78], [-19.13, 4.81, 13.79], [-15.88, 2.04, 14.19], [-16.69, 4.49, 14.2], [-13.0, 1.0, 15.88], [-16.06, 5.52, 15.88], [-16.92, 0.52, 15.88], [-14.02, 5.53, 15.88], [-16.69, 4.49, 17.55], [-15.88, 2.04, 17.57], [-19.13, 4.81, 17.97], [-13.45, 2.36, 17.98], [-16.24, 5.85, 19.66], [-19.3, 1.34, 19.66], [-13.68, 6.33, 19.66], [-17.26, 1.32, 19.66], [-13.45, 2.36, 21.33], [-19.13, 4.81, 21.34], [-15.88, 2.04, 21.75], [-16.69, 4.49, 21.76], [-12.93, 0.97, 23.48], [-16.02, 5.52, 23.46], [-16.81, 0.57, 23.51], [-13.97, 5.49, 23.48], [-16.68, 4.55, 25.16], [-16.07, 2.05, 25.53], [-19.15, 4.66, 25.51], [-13.53, 2.31, 25.57], [-16.22, 6.37, 26.89], [-0.1, 1.38, 27.13], [-13.71, 6.39, 27.56], [-17.56, 1.52, 27.55], [-13.79, 2.6, 28.87], [-0.33, 4.59, 28.65], [-4.05, 6.83, 51.04], [-4.05, 3.29, 51.04], [-1.73, 5.06, 49.31], [-6.34, 5.06, 49.29], [-4.04, 1.63, 49.41], [-6.38, 1.63, 49.4], [-1.7, 1.63, 49.42], [-4.03, 3.26, 47.72], [-4.03, 0.0, 47.72], [-8.9, 3.43, 47.58], [-8.9, 6.69, 47.58], [-6.45, 1.63, 45.89], [-1.62, 1.63, 45.89], [-8.9, 5.06, 45.91], [-1.5, 5.06, 45.89], [-6.57, 5.06, 45.89], [-8.9, 6.7, 44.24], [-8.9, 3.42, 44.25], [-4.03, 6.85, 44.04], [-4.04, 3.28, 44.04], [-1.59, 5.06, 42.39], [-6.48, 5.06, 42.38], [-4.03, 1.63, 42.39], [-6.37, 1.63, 42.38], [-1.7, 1.63, 42.39], [-4.04, 3.27, 40.73], [-4.03, 6.85, 40.73], [-8.9, 3.42, 40.53], [-8.91, 6.71, 40.52], [-6.46, 1.63, 38.87], [-1.61, 1.64, 38.87], [-8.9, 5.06, 38.87], [-1.5, 5.06, 38.87], [-6.57, 5.05, 38.87], [-8.9, 6.7, 37.21], [-8.9, 3.42, 37.21], [-4.03, 6.85, 37.01], [-4.04, 3.28, 37.01], [-1.59, 5.04, 35.4], [-6.48, 5.03, 35.44], [-4.05, 1.63, 35.33], [-6.39, 1.62, 35.34], [-1.72, 1.63, 35.32], [-4.06, 3.26, 33.63], [-4.05, 6.83, 33.65], [-9.21, 3.32, 33.02], [-8.91, 6.52, 33.47], [-6.58, 1.55, 31.96], [-1.41, 1.56, 31.86], [-9.3, 5.19, 31.59], [-1.26, 4.95, 31.51], [-6.95, 5.0, 31.3], [-9.28, 0.22, 30.25], [-9.87, 3.96, 29.67], [-13.78, 6.83, 51.04], [-13.78, 3.29, 51.04], [-11.47, 5.06, 49.31], [-16.07, 5.06, 49.29], [-13.77, 1.63, 49.41], [-16.11, 1.63, 49.4], [-11.43, 1.63, 49.42], [-13.77, 3.26, 47.72], [-13.76, 0.0, 47.72], [-18.63, 3.43, 47.58], [-18.64, 6.69, 47.58], [-16.18, 1.63, 45.89], [-11.36, 1.63, 45.89], [-18.63, 5.06, 45.91], [-11.23, 5.06, 45.89], [-16.3, 5.06, 45.89], [-18.64, 6.7, 44.24], [-18.63, 3.42, 44.25], [-13.76, 6.85, 44.04], [-13.77, 3.28, 44.04], [-11.33, 5.06, 42.39], [-16.21, 5.06, 42.38], [-13.77, 1.63, 42.39], [-16.1, 1.63, 42.38], [-11.44, 1.63, 42.39], [-13.77, 3.27, 40.73], [-13.76, 6.85, 40.73], [-18.63, 3.42, 40.53], [-18.64, 6.71, 40.52], [-16.19, 1.63, 38.87], [-11.34, 1.64, 38.87], [-18.63, 5.06, 38.87], [-11.23, 5.06, 38.87], [-16.3, 5.05, 38.87], [-18.64, 6.7, 37.21], [-18.63, 3.42, 37.21], [-13.76, 6.85, 37.01], [-13.77, 3.28, 37.01], [-11.33, 5.05, 35.41], [-16.22, 5.06, 35.48], [-13.76, 1.64, 35.37], [-16.1, 1.63, 35.4], [-11.43, 1.63, 35.33], [-13.77, 3.31, 33.72], [-13.77, 6.85, 33.71], [-18.57, 3.38, 33.5], [-18.67, 6.65, 33.53], [-16.11, 1.61, 32.06], [-11.7, 1.79, 31.7], [-18.38, 5.04, 31.86], [-11.6, 5.35, 31.87], [-16.09, 5.12, 32.12], [-18.24, 6.69, 30.23], [-17.98, 3.45, 30.21]], "relaxed_positions_A": [[-10.34, 2.48, 7.17], [-10.67, 4.72, 6.56], [-6.69, 0.55, 8.86], [-9.74, 5.5, 8.18], [-10.59, 0.54, 8.44], [-7.72, 5.43, 7.89], [-10.29, 4.56, 9.96], [-9.43, 2.12, 10.02], [-12.84, 4.88, 10.13], [-6.99, 2.41, 10.45], [-9.75, 5.85, 12.1], [-12.81, 1.34, 12.1], [-7.19, 6.33, 12.1], [-10.77, 1.32, 12.1], [-6.96, 2.36, 13.78], [-12.64, 4.81, 13.79], [-9.4, 2.04, 14.19], [-10.2, 4.49, 14.2], [-6.51, 1.0, 15.88], [-9.57, 5.52, 15.88], [-10.43, 0.52, 15.88], [-7.53, 5.53, 15.88], [-10.2, 4.49, 17.55], [-9.4, 2.04, 17.57], [-12.64, 4.81, 17.97], [-6.96, 2.36, 17.98], [-9.75, 5.85, 19.66], [-12.81, 1.34, 19.66], [-7.19, 6.33, 19.66], [-10.77, 1.32, 19.66], [-6.96, 2.36, 21.33], [-12.64, 4.81, 21.34], [-9.4, 2.04, 21.75], [-10.2, 4.49, 21.76], [-6.45, 0.9, 23.37], [-9.6, 5.51, 23.45], [-10.38, 0.57, 23.51], [-7.56, 5.48, 23.44], [-10.34, 4.49, 25.11], [-9.53, 2.05, 25.46], [-12.84, 4.85, 25.74], [-6.98, 2.3, 25.42], [-9.95, 6.28, 26.8], [-12.95, 1.49, 27.43], [-7.32, 6.34, 27.03], [-10.91, 1.54, 27.64], [-7.38, 2.25, 28.74], [-12.17, 4.63, 28.65], [-3.85, 2.48, 7.17], [-4.18, 4.72, 6.56], [-0.2, 0.55, 8.86], [-3.25, 5.5, 8.18], [-4.1, 0.54, 8.44], [-1.23, 5.43, 7.89], [-3.8, 4.56, 9.96], [-2.94, 2.12, 10.02], [-6.35, 4.88, 10.13], [-0.5, 2.41, 10.45], [-3.27, 5.85, 12.1], [-6.32, 1.34, 12.1], [-0.7, 6.33, 12.1], [-4.28, 1.32, 12.1], [-0.47, 2.36, 13.78], [-6.15, 4.81, 13.79], [-2.91, 2.04, 14.19], [-3.71, 4.49, 14.2], [-0.02, 1.0, 15.88], [-3.08, 5.52, 15.88], [-3.94, 0.52, 15.88], [-1.04, 5.53, 15.88], [-3.71, 4.49, 17.55], [-2.91, 2.04, 17.57], [-6.15, 4.81, 17.97], [-0.47, 2.36, 17.98], [-3.27, 5.85, 19.66], [-6.32, 1.34, 19.66], [-0.7, 6.33, 19.66], [-4.28, 1.32, 19.66], [-0.47, 2.36, 21.33], [-6.15, 4.81, 21.34], [-2.91, 2.04, 21.75], [-3.71, 4.49, 21.76], [-19.33, 0.85, 23.29], [-3.07, 5.51, 23.42], [-3.9, 0.54, 23.47], [-1.04, 5.48, 23.42], [-3.74, 4.46, 25.08], [-3.02, 2.04, 25.36], [-6.17, 4.73, 25.54], [-0.48, 2.24, 25.32], [-3.34, 6.33, 26.66], [-6.44, 1.37, 27.2], [-0.82, 6.25, 27.0], [-4.43, 1.45, 27.55], [-1.3, 2.21, 28.52], [-6.9, 4.59, 28.57], [-16.83, 2.48, 7.17], [-17.16, 4.72, 6.56], [-13.18, 0.55, 8.86], [-16.23, 5.5, 8.18], [-17.08, 0.54, 8.44], [-14.21, 5.43, 7.89], [-16.78, 4.56, 9.96], [-15.92, 2.12, 10.02], [-19.33, 4.88, 10.13], [-13.48, 2.41, 10.45], [-16.24, 5.85, 12.1], [-19.3, 1.34, 12.1], [-13.68, 6.33, 12.1], [-17.26, 1.32, 12.1], [-13.45, 2.36, 13.78], [-19.13, 4.81, 13.79], [-15.88, 2.04, 14.19], [-16.69, 4.49, 14.2], [-13.0, 1.0, 15.88], [-16.06, 5.52, 15.88], [-16.92, 0.52, 15.88], [-14.02, 5.53, 15.88], [-16.69, 4.49, 17.55], [-15.88, 2.04, 17.57], [-19.13, 4.81, 17.97], [-13.45, 2.36, 17.98], [-16.24, 5.85, 19.66], [-19.3, 1.34, 19.66], [-13.68, 6.33, 19.66], [-17.26, 1.32, 19.66], [-13.45, 2.36, 21.33], [-19.13, 4.81, 21.34], [-15.88, 2.04, 21.75], [-16.69, 4.49, 21.76], [-12.95, 0.98, 23.46], [-16.02, 5.51, 23.45], [-16.81, 0.57, 23.52], [-13.98, 5.49, 23.48], [-16.67, 4.54, 25.17], [-16.06, 2.06, 25.51], [-19.14, 4.66, 25.47], [-13.52, 2.29, 25.6], [-16.18, 6.39, 26.86], [-0.1, 1.35, 27.15], [-13.69, 6.37, 27.61], [-17.56, 1.5, 27.59], [-13.77, 2.6, 28.91], [-0.33, 4.47, 28.5], [-4.04, 6.84, 51.02], [-4.04, 3.29, 51.02], [-1.73, 5.06, 49.29], [-6.34, 5.07, 49.27], [-4.03, 1.64, 49.39], [-6.37, 1.64, 49.38], [-1.69, 1.63, 49.4], [-4.03, 3.27, 47.7], [-4.03, 0.01, 47.7], [-8.9, 3.44, 47.56], [-8.9, 6.7, 47.56], [-6.44, 1.64, 45.87], [-1.62, 1.64, 45.87], [-8.9, 5.07, 45.89], [-1.49, 5.06, 45.87], [-6.56, 5.07, 45.87], [-8.9, 6.71, 44.22], [-8.89, 3.43, 44.23], [-4.03, 6.86, 44.02], [-4.04, 3.28, 44.02], [-1.59, 5.06, 42.37], [-6.47, 5.07, 42.36], [-4.03, 1.64, 42.36], [-6.36, 1.64, 42.36], [-1.7, 1.63, 42.37], [-4.03, 3.28, 40.71], [-4.03, 6.85, 40.71], [-8.89, 3.43, 40.51], [-8.9, 6.71, 40.5], [-6.46, 1.64, 38.85], [-1.61, 1.64, 38.85], [-8.9, 5.07, 38.85], [-1.5, 5.07, 38.85], [-6.56, 5.06, 38.85], [-8.9, 6.71, 37.19], [-8.89, 3.43, 37.19], [-4.03, 6.86, 36.99], [-4.04, 3.28, 36.99], [-1.56, 5.04, 35.3], [-6.5, 5.03, 35.34], [-4.05, 1.64, 35.32], [-6.38, 1.63, 35.33], [-1.72, 1.64, 35.31], [-4.06, 3.26, 33.64], [-4.04, 6.84, 33.66], [-9.22, 3.3, 33.07], [-8.87, 6.53, 33.52], [-6.6, 1.53, 31.91], [-1.33, 1.57, 31.82], [-9.29, 5.18, 31.65], [-1.25, 4.99, 31.6], [-6.95, 4.97, 31.35], [-9.24, 0.18, 30.28], [-9.86, 3.93, 29.75], [-13.78, 6.84, 51.02], [-13.77, 3.29, 51.02], [-11.46, 5.06, 49.29], [-16.07, 5.07, 49.27], [-13.77, 1.64, 49.39], [-16.11, 1.64, 49.38], [-11.43, 1.63, 49.4], [-13.76, 3.27, 47.7], [-13.76, 0.01, 47.7], [-18.63, 3.44, 47.56], [-18.63, 6.7, 47.56], [-16.18, 1.64, 45.87], [-11.35, 1.64, 45.87], [-18.63, 5.07, 45.89], [-11.23, 5.06, 45.87], [-16.3, 5.07, 45.87], [-18.63, 6.71, 44.22], [-18.63, 3.43, 44.23], [-13.76, 6.86, 44.02], [-13.77, 3.28, 44.02], [-11.32, 5.06, 42.37], [-16.21, 5.07, 42.36], [-13.76, 1.64, 42.36], [-16.1, 1.64, 42.36], [-11.43, 1.63, 42.37], [-13.77, 3.28, 40.71], [-13.76, 6.85, 40.71], [-18.63, 3.43, 40.51], [-18.64, 6.71, 40.5], [-16.19, 1.64, 38.85], [-11.34, 1.64, 38.85], [-18.63, 5.07, 38.85], [-11.23, 5.07, 38.85], [-16.3, 5.06, 38.85], [-18.63, 6.71, 37.19], [-18.63, 3.43, 37.19], [-13.76, 6.86, 36.99], [-13.77, 3.28, 36.99], [-11.31, 5.05, 35.34], [-16.22, 5.07, 35.41], [-13.76, 1.64, 35.35], [-16.09, 1.64, 35.38], [-11.43, 1.63, 35.34], [-13.76, 3.3, 33.72], [-13.78, 6.86, 33.72], [-18.54, 3.38, 33.53], [-18.62, 6.68, 33.56], [-16.09, 1.63, 31.96], [-11.68, 1.8, 31.62], [-18.38, 5.07, 31.88], [-11.58, 5.37, 31.93], [-16.07, 5.12, 32.11], [-18.24, 6.7, 30.25], [-18.05, 3.48, 30.23]], "largest_force_eV_per_A": 0.016}, "notes_on_the_results": {"warnings": ["Rb₂PtCl₆'s bare levels, and so the dipole, are those of its partly filled plane, and may be far from a real surface's. So may the line-up, where the crystals hardly bond.", "In r²SCAN's narrower gaps the two crystals' bands overlap, so charge that passes between them may make the offsets too small."]}, "run_times": ["structure search with the learned potential PET-MAD and D3 (252 atoms): 723 s on 16 vCPUs (AMD EPYC).", "r²SCAN+rVV10 potentials and edges of a bulk crystal in our DFT code, 2 runs (9 to 16 atoms): 17 to 18 s each on 16 vCPUs (Intel Xeon).", "HSE06 band edges of a bulk crystal in our DFT code, 2 runs (9 to 16 atoms): 8 to 9 s each on 16 vCPUs (AMD EPYC).", "r²SCAN+rVV10 relaxation of a slab in our DFT code, 3 runs (108 to 252 atoms): 286 to 2,220 s each on 16 vCPUs (Intel Xeon).", "r²SCAN+rVV10 single point of a slab in our DFT code (252 atoms): 442 s on 60 vCPUs (Intel Xeon).", "r²SCAN+rVV10 single point of a slab in our DFT code, 2 runs (108 to 144 atoms): 104 to 510 s each on 16 vCPUs (Intel Xeon)."]}